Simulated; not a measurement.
{"series": "Reactions of ScCp2Cl in the gas: exchange at Sc–Cl", "what_changes": "the other molecule", "about": "These values are gathered from the members' own records, and the series may have further members that aren't given here. A pair of members is compared in the methods that have both. The methods disagree on it if two put it in opposite orders, each by more than any stated margin, and it's otherwise too close to tell if one is within that margin. Signs are counted likewise. A percentage is null where the mean size is within the margin. Agreement between methods doesn't show that they're right.", "quantities": [{"quantity": "the reaction's enthalpy at 298 K, in kJ/mol", "methods_and_checks": ["Single points in def2-TZVPD in PySCF, on ωB97X-D3(BJ) structures (or in a few cases ωB97X-V's) that the learned potential OrbMol-v2 proposed, with harmonic thermal terms. Each is one reaction of free molecules in the gas, which was listed by rule, and the pair may react faster in another way. Against measurements on small molecules, ωB97M-V missed three of our five marks. Its reaction enthalpies are off by 7 kJ/mol on average (8%) in 27 cases with no transition metal, which passed, and by 20 (24%) in 14 with one, which missed. Its 16 rates of abstraction are off threefold on average, which passed. Its 12 other rates are off twentyfold, and their changes between like cases by 106%, which missed. The worst are its only two of transition metals: Ti(NMe2)4 with NH3 is ten million times too slow, for no known reason, and Fe(CO)4 with H2, which changes spin, 20,000 times too fast. Its 20 activation energies are off by 7 kJ/mol (42%), which missed. In that order CCSD(T), which lacks that Ti case, is off by 6%, 16%, elevenfold, eightfold and 21%. Four more cases have no calculated rate. Nearly all the rates are of silanes and germanes, and none is of Mo, W, Ru, Rh or Ir, nor of an exchange between centres, a silylation, an addition to an oxo or a transfer of O."], "members": [{"member": "ScCp2Cl + Al(CH3)3 → Sc(CH3)Cp2 + Al(CH3)2Cl (Cp is cyclopentadienyl, C5H5)", "ωB97M-V": 61.0, "PW6B95-D3(BJ)": 64.7, "PBE0-D3(BJ)": 64.4, "r²SCAN-D4": 63.5}, {"member": "ScCp2Cl + AlH3 → ScHCp2 + AlH2Cl (Cp is cyclopentadienyl, C5H5)", "note": "Its own record has doubts.", "ωB97M-V": 50.0, "PW6B95-D3(BJ)": 55.7, "PBE0-D3(BJ)": 53.9, "r²SCAN-D4": 54.5}, {"member": "ScCp2Cl + BH3 → ScHCp2 + BH2Cl (Cp is cyclopentadienyl, C5H5)", "ωB97M-V": 114.2, "PW6B95-D3(BJ)": 117.4, "PBE0-D3(BJ)": 114.1, "r²SCAN-D4": 118.5}, {"member": "ScCp2Cl + CH3CH2OH → Sc(CH3CH2O)Cp2 + HCl (Cp is cyclopentadienyl, C5H5)", "ωB97M-V": 50.7, "PW6B95-D3(BJ)": 52.3, "PBE0-D3(BJ)": 54.9, "r²SCAN-D4": 47.2}, {"member": "ScCp2Cl + CH3OH → Sc(CH3O)Cp2 + HCl (Cp is cyclopentadienyl, C5H5)", "ωB97M-V": 52.1, "PW6B95-D3(BJ)": 53.3, "PBE0-D3(BJ)": 56.0, "r²SCAN-D4": 47.8}, {"member": "ScCp2Cl + GeH4 → ScHCp2 + GeH3Cl (Cp is cyclopentadienyl, C5H5)", "ωB97M-V": 147.6, "PW6B95-D3(BJ)": 152.6, "PBE0-D3(BJ)": 150.7, "r²SCAN-D4": 156.5}, {"member": "ScCp2Cl + HBr → ScCp2Br + HCl (Cp is cyclopentadienyl, C5H5)", "ωB97M-V": -5.6, "PW6B95-D3(BJ)": -6.7, "PBE0-D3(BJ)": -7.2, "r²SCAN-D4": -4.1}, {"member": "ScCp2Cl + HCOOH → Sc(HCOO)Cp2 + HCl (Cp is cyclopentadienyl, C5H5)", "note": "Its own record has doubts.", "ωB97M-V": -31.7, "PW6B95-D3(BJ)": -28.9, "PBE0-D3(BJ)": -22.6, "r²SCAN-D4": -33.0}, {"member": "ScCp2Cl + HI → ScCp2I + HCl (Cp is cyclopentadienyl, C5H5)", "ωB97M-V": 2.5, "PW6B95-D3(BJ)": -0.3, "PBE0-D3(BJ)": -2.2, "r²SCAN-D4": 4.7}, {"member": "ScCp2Cl + N2H4 → Sc(NH2NH)Cp2 + HCl (Cp is cyclopentadienyl, C5H5)", "ωB97M-V": 83.8, "PW6B95-D3(BJ)": 84.7, "PBE0-D3(BJ)": 87.4, "r²SCAN-D4": 78.3}, {"member": "ScCp2Cl + Si2H6 → Sc(SiH3)Cp2 + SiH3Cl (Cp is cyclopentadienyl, C5H5)", "ωB97M-V": 104.8, "PW6B95-D3(BJ)": 109.1, "PBE0-D3(BJ)": 108.6, "r²SCAN-D4": 115.3}, {"member": "ScCp2Cl + Si2H6 → ScHCp2 + SiH3SiH2Cl (Cp is cyclopentadienyl, C5H5)", "ωB97M-V": 127.3, "PW6B95-D3(BJ)": 133.8, "PBE0-D3(BJ)": 131.3, "r²SCAN-D4": 136.0}, {"member": "ScCp2Cl + SiH3N(CH3)2 → Sc(N(CH3)2)Cp2 + SiH3Cl (Cp is cyclopentadienyl, C5H5)", "ωB97M-V": 90.4, "PW6B95-D3(BJ)": 87.6, "PBE0-D3(BJ)": 90.6, "r²SCAN-D4": 85.0}, {"member": "ScCp2Cl + SiH4 → Sc(SiH3)Cp2 + HCl (Cp is cyclopentadienyl, C5H5)", "ωB97M-V": 197.6, "PW6B95-D3(BJ)": 196.0, "PBE0-D3(BJ)": 186.5, "r²SCAN-D4": 200.8}, {"member": "ScCp2Cl + Zn(C2H5)2 → Sc(C2H5)Cp2 + Zn(C2H5)Cl (Cp is cyclopentadienyl, C5H5)", "ωB97M-V": 57.4, "PW6B95-D3(BJ)": 55.5, "PBE0-D3(BJ)": 59.1, "r²SCAN-D4": 56.2}], "agreement": {"margin": 4.0, "all methods": {"on_each_member's_sign": {"agree": 14, "disagree": 0, "too_close_to_tell": 1}, "on_each_pair's_order": {"agree": 96, "disagree": 0, "too_close_to_tell": 9}}, "PW6B95-D3(BJ) against ωB97M-V": {"on_each_member's_sign": {"agree": 14, "disagree": 0, "too_close_to_tell": 1}, "on_each_pair's_order": {"agree": 97, "disagree": 0, "too_close_to_tell": 8}, "mean_difference": 1.65, "mean_absolute_difference_as_percent_of_the_mean_size": 3.8, "mean_absolute_difference_in_changes_between_members_as_percent_of_their_mean_size": 5.3}, "PBE0-D3(BJ) against ωB97M-V": {"on_each_member's_sign": {"agree": 14, "disagree": 0, "too_close_to_tell": 1}, "on_each_pair's_order": {"agree": 99, "disagree": 0, "too_close_to_tell": 6}, "mean_difference": 1.56, "mean_absolute_difference_as_percent_of_the_mean_size": 5.0, "mean_absolute_difference_in_changes_between_members_as_percent_of_their_mean_size": 6.9}, "r²SCAN-D4 against ωB97M-V": {"on_each_member's_sign": {"agree": 14, "disagree": 0, "too_close_to_tell": 1}, "on_each_pair's_order": {"agree": 99, "disagree": 0, "too_close_to_tell": 6}, "mean_difference": 1.67, "mean_absolute_difference_as_percent_of_the_mean_size": 5.7, "mean_absolute_difference_in_changes_between_members_as_percent_of_their_mean_size": 8.8}}}, {"quantity": "the enthalpy of the fastest path's highest saddle over the free reactants at 298 K, in kJ/mol", "methods_and_checks": ["Single points in def2-TZVPD in PySCF, on ωB97X-D3(BJ) structures (or in a few cases ωB97X-V's) that the learned potential OrbMol-v2 proposed, with harmonic thermal terms. Each is one reaction of free molecules in the gas, which was listed by rule, and the pair may react faster in another way. Against measurements on small molecules, ωB97M-V missed three of our five marks. Its reaction enthalpies are off by 7 kJ/mol on average (8%) in 27 cases with no transition metal, which passed, and by 20 (24%) in 14 with one, which missed. Its 16 rates of abstraction are off threefold on average, which passed. Its 12 other rates are off twentyfold, and their changes between like cases by 106%, which missed. The worst are its only two of transition metals: Ti(NMe2)4 with NH3 is ten million times too slow, for no known reason, and Fe(CO)4 with H2, which changes spin, 20,000 times too fast. Its 20 activation energies are off by 7 kJ/mol (42%), which missed. In that order CCSD(T), which lacks that Ti case, is off by 6%, 16%, elevenfold, eightfold and 21%. Four more cases have no calculated rate. Nearly all the rates are of silanes and germanes, and none is of Mo, W, Ru, Rh or Ir, nor of an exchange between centres, a silylation, an addition to an oxo or a transfer of O."], "members": [{"member": "ScCp2Cl + HCOOH → Sc(HCOO)Cp2 + HCl (Cp is cyclopentadienyl, C5H5)", "note": "Its own record has doubts.", "ωB97M-V": -29.0, "PW6B95-D3(BJ)": -29.3, "PBE0-D3(BJ)": -26.3, "r²SCAN-D4": -36.2}, {"member": "ScCp2Cl + Si2H6 → Sc(SiH3)Cp2 + SiH3Cl (Cp is cyclopentadienyl, C5H5)", "ωB97M-V": 99.4, "PW6B95-D3(BJ)": 81.0, "PBE0-D3(BJ)": 88.8, "r²SCAN-D4": 95.7}, {"member": "ScCp2Cl + SiH4 → Sc(SiH3)Cp2 + HCl (Cp is cyclopentadienyl, C5H5)", "ωB97M-V": 157.7, "PW6B95-D3(BJ)": 149.4, "PBE0-D3(BJ)": 139.3, "r²SCAN-D4": 149.9}], "agreement": {"margin": 4.0, "all methods": {"on_each_member's_sign": {"agree": 3, "disagree": 0}, "on_each_pair's_order": {"agree": 3, "disagree": 0}}, "PW6B95-D3(BJ) against ωB97M-V": {"on_each_member's_sign": {"agree": 3, "disagree": 0}, "on_each_pair's_order": {"agree": 3, "disagree": 0}, "mean_difference": -9.0, "mean_absolute_difference_as_percent_of_the_mean_size": 9.4, "mean_absolute_difference_in_changes_between_members_as_percent_of_their_mean_size": 9.7}, "PBE0-D3(BJ) against ωB97M-V": {"on_each_member's_sign": {"agree": 3, "disagree": 0}, "on_each_pair's_order": {"agree": 3, "disagree": 0}, "mean_difference": -8.77, "mean_absolute_difference_as_percent_of_the_mean_size": 11.1, "mean_absolute_difference_in_changes_between_members_as_percent_of_their_mean_size": 11.3}, "r²SCAN-D4 against ωB97M-V": {"on_each_member's_sign": {"agree": 3, "disagree": 0}, "on_each_pair's_order": {"agree": 3, "disagree": 0}, "mean_difference": -6.23, "mean_absolute_difference_as_percent_of_the_mean_size": 6.5, "mean_absolute_difference_in_changes_between_members_as_percent_of_their_mean_size": 2.2}}}]}